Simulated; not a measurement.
{"formula": "FrGdTe4", "space_group": "P4/nbm", "property": "altermagnetism and spin splitting", "method": {"name": "r²SCAN+rVV10", "program": "dft", "known_error": "Its classing of a given order agreed with a second analysis for all 137 antiferromagnets in our tests, so it is as sure as the calculated order and structure."}, "notes": ["In the calculated order, spins are opposed in half of the Gd–Gd pairs at 4.87 Å and in all at 6.88 Å. The real crystal's pattern can be another.", "The values leave out spin–orbit coupling.", "The remaining notes are on the crystal's structure and ground state.", "Nearly all the compounds of Fr from which the hull is built are copies of like elements' compounds, so a missing competing phase is likelier than usual.", "r²SCAN+rVV10 can choose the wrong magnetic order, or give one to a crystal that really has none."], "caution": "The crystal's structure or ground state is in some doubt; see the notes after the results.", "structure": {"origin_choice": 2, "cell": {"a": 6.884, "c": 9.603}, "sites": [["Fr", "2a", 0.25, 0.25, 0], ["Gd", "2b", 0.25, 0.25, 0.5], ["Te", "8m", 0.1062, 0.8938, 0.3087]], "relaxed_in": "r²SCAN+rVV10", "starting_structure": "a guess, made by putting other elements into another crystal's structure, with its cell estimated from like compounds, by learned potentials and a fit to DFT's volumes"}, "values": {"is_altermagnet": false, "largest_spin_moment_within_a_sphere_μB": 7.07}, "ground_state": {"method": "r²SCAN+rVV10", "program": "dft", "energy_above_hull_meV_per_atom": 0, "magnetic_order": "antiferromagnetic"}, "notes_on_the_results": {"notes": ["It isn't an altermagnet, since a translation takes one spin's atoms to the other's, which makes the two spins' bands the same at every k-point. None of the orders that were searched is one.", "The remaining notes are on the crystal's structure and ground state.", "In r²SCAN+rVV10, a gap as narrow as this crystal's is often half the real one, or less."]}}